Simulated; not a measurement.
{"formula": "RaYCuSe3", "space_group": "Cmcm", "property": "orbital make-up of the electronic states", "method": {"name": "r²SCAN+rVV10, with Löwdin's projections of the states", "program": "our DFT code", "known_error": "In our tests on 61 crystals, our DFT code and VASP agreed within 0.05 eV on a centre and 1 point on a share nine times in ten, but another choice of orbitals often changes a share by 10 to 60% of itself, and typically moves a centre by 0.1 eV, or by 0.3 for an early metal's d and 0.7 for a metal's p."}, "notes": ["Our DFT code projects the states on free atoms' orbitals, made orthogonal by Löwdin's method, and our own script averages over energy, so counts and shares are approximate.", "A shell's centre is the mean energy of the middle 80% of its filled states, over all its element's atoms, and its marks are the means around their 10% and 90% points. Its count includes its share of the bonds, so a formally empty shell has one too.", "Energies are from the valence-band top, and states are counted down to −12 eV, or −17 for Y 4d and Se 4p. A shell may have gaps between its marks, so its centre is a mean and needn't be a level. Weight in a distant band can pull a mark far out, and the centre too.", "The shares of the highest filled and the lowest empty state are means over any states that are degenerate with them. Those within 0.3 eV can differ, since a flatter band nearby can outweigh that state.", "The rest of the states lies in shells that aren't named, such as most elements' outer s, or in no orbital, as between the atoms. Most metals' empty p shells aren't projected on, so their neighbours' counts and shares take in part of that weight.", "The empty d shell of Ra is projected on for the shares, and not for the counts.", "The d shells of Ra and Y are wide enough to take in part of the neighbours' states, so their weight in the filled states can be too high.", "These states are calculated without spin–orbit coupling, which would split Se 4p.", "The remaining notes are on the crystal's structure and ground state.", "Nearly all the compounds of Ra from which the hull is built are copies of like elements' compounds, so a missing competing phase is likelier than usual.", "r²SCAN+rVV10 puts Cu's and Ag's filled d levels too high, so such a compound's gap is typically 0.6 to 1.1 eV too narrow, and can close."], "values": {"filled_shells": {"Y 4d": {"electrons_per_atom": 1.9, "centre_eV": null, "lower_mark_eV": null, "upper_mark_eV": -1.1}, "Cu 3d": {"electrons_per_atom": 9.8, "centre_eV": -1.78, "lower_mark_eV": -3.2, "upper_mark_eV": -0.7}, "Se 4p": {"electrons_per_atom": 5.0, "centre_eV": -2.7, "lower_mark_eV": -4.3, "upper_mark_eV": -0.8}}, "shares_within_0.3_eV_of_the_valence_band_top_percent": {"Se 4p": 57, "Cu 3d": 38, "Y 4d": 2, "Ra 6d": 2, "the rest": 2}, "shares_within_0.3_eV_of_the_conduction_band_bottom_percent": {"Y 4d": 49, "Ra 6d": 35, "Se 4p": 5, "Cu 3d": 4, "the rest": 6}, "shares_of_the_highest_filled_state_percent": {"Se 4p": 63, "Cu 3d": 35, "the rest": 1}, "shares_of_the_lowest_empty_state_percent": {"Y 4d": 47, "Ra 6d": 38, "Cu 3d": 5, "Se 4p": 4, "the rest": 6}}, "structure": {"cell": {"a": 4.181, "b": 14.224, "c": 10.633}, "sites": [["Ra", "4c", 0, 0.2555, 0.25], ["Y", "4a", 0, 0, 0], ["Cu", "4c", 0, 0.5346, 0.25], ["Se", "4c", 0, 0.9369, 0.25], ["Se", "8f", 0, 0.3679, 0.5594]], "relaxed_in": "r²SCAN+rVV10", "starting_structure": "a guess, made by putting other elements into another crystal's structure, with its cell estimated from like compounds, by learned potentials and a fit to DFT's volumes"}, "ground_state": {"method": "r²SCAN+rVV10", "program": "our DFT code", "energy_above_hull_meV_per_atom": 0, "magnetic_order": "none"}, "notes_on_the_results": {"notes": ["Part of Y 4d lies far down, among the s bands, which pull its lower mark down to −11.7 eV, and can pull its centre too, which comes out at −3.59 eV, so neither is given as a value."]}, "run_times": {"this_property": ["Our DFT code, r²SCAN+rVV10 single point with density of states, 2 runs (12 atoms, 108 k-points, 1,176-point k-mesh for the density of states): 52 to 89 s each on 16 vCPUs.", "Of these, the runs added for the analysis of the shells (methods run: r²SCAN+rVV10) used 24 vCPU-minutes.", "Of these, the runs added for the analysis of the band edges (methods run: r²SCAN+rVV10) used 14 vCPU-minutes.", "A calculation may also rest on runs that weren't added for it."]}}